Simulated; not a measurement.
{"material": "P6₃/mmc AuSn(10-11) on F-43m InP(110)", "family": "metals on semiconductors and insulators", "design": {"substrate": "InP", "film": "AuSn", "fit": 1}, "method": "One abrupt interface between two stoichiometric slabs in vacuum, at 0 K, with the film strained to the substrate. Indices are on the axes of each space group's standard setting. Each crystal was relaxed beforehand in r²SCAN+rVV10 in VASP. The learned potential PET-MAD ranked its faces and endings, and with D3 chose the arrangement, and but for magnetic metals and some other magnets set the film's thinning and inner displacements and each slab's far face, which DFT holds as they are. r²SCAN+rVV10 in our DFT code (PAW, 480 eV, dipole correction) relaxed up to 6 Å on each side of the interface, and the same atoms of each slab alone, for up to three pairs of endings. The values are those of the pair with the highest work of separation less the cost of its two cuts, which is the potential's less what the bare slabs gain in DFT. Band edges are those of the unstrained bulk crystals in HSE06, plus any spin–orbit shift from r²SCAN in VASP, lined up by the atoms' potentials in each slab's middle, and followed to the interface along any field there.", "check_against_measurements": {"summary": "The barriers were compared with published measurements on 249 pairs, whatever face was measured and with a pair's two barriers related by its measured gap, and were 0.45 eV off for electrons and 0.53 for holes (root mean square), with the largest misses on wide gaps. Their differences between two substrates under one metal beat predicting none, though for electrons only narrowly without the gaps of over 5 eV, but those between two metals on one substrate didn't: they were 0.44 eV off against 0.38, though 70% of those measured at 0.2 eV or more had the right sign. The works were compared with those of 62 pairs, mostly from liquid drops on ceramics or glass and then raised by 28% (the median by which the solid metals' calculated surface energies exceed their liquids' measured surface tensions), and were 0.76 J/m² too high on average, most of all on nitrides, SiC and diamond, and their differences were worse than predicting none (1.04 against 0.54 J/m²). The dipole is unchecked. Where two metals' barriers were calculated to differ by 0.65 eV or more, the measured difference was typically a third of that, so a ranking of metals is the calculation's, and may not hold in real contacts. The 25 electron barriers that were calculated at 0.6 eV or less, with 1.5 eV or more for holes, were 0.5 eV too low on average. About a fifth of the library was added after this comparison: most of its magnets, ordered alloys and semimetals, every crystal of over 24 atoms, and those with Pr, Nd or a noble gas. Eleven electron barriers with those metals, seven of them Cr's, were then 0.77 eV off, or 0.43 without Cr on BN, which was 2.2 eV too low. Three more were stopped unfinished.", "properties": {"electron barrier": {"bar": "missed, with an error in a change of substrate of 0.63 eV, against a bar of 0.40 and 1.31 for predicting no change", "least_change_taken_as_resolved": "0.65 eV"}, "hole barrier": {"bar": "missed, with an error in a change of substrate of 0.80 eV, against a bar of 0.40 and 1.71 for predicting no change", "least_change_taken_as_resolved": "0.8 eV"}}, "failed": {"a barrier's change between two metals on one substrate": "an error of 0.44 eV, against a bar of 0.40 and 0.38 for predicting no change", "work of separation": "an error in a change of 1.04 J/m², against a bar of 0.45 and 0.54 for predicting no change"}}, "known_limit": "Against measurements of liquid metals on crystals with a gap, this method's works of separation did worse than predicting no change. They are those of ideal, clean faces, and can be many times the measured ones, above all on diamond, SiC and nitrides. Our DFT code often warns that a k-mesh, which is shifted off Γ, lacks the crystal's symmetry. For 107 bulk crystals with that warning, the HSE06 gaps were within 0.1 eV of VASP's. Its effect on the slabs is untested.", "warnings": ["Nothing tests how far the two crystals would react in time, or whether this interface could be grown. Other faces, endings or oxygen contents can give very different values."], "substrate": {"formula": "InP", "space_group": "F-43m", "lattice_lengths_A": [5.886, 5.886, 5.886], "face": "(110)", "cells_in_the_ending": 1, "outer_planes_before_relaxing": "InP, InP at 2.1 Å", "on_the_relaxed_bare_face": "each element's outermost atom lies at a depth of 0.0 Å for P and 0.7 Å for In", "hse06_gap_eV": 1.38, "r2scan_rvv10_gap_without_spin_orbit_coupling_eV": 1.06, "spin_orbit_coupling_included": true, "bare_ionisation_energy_eV": 5.61, "bare_electron_affinity_eV": 4.23}, "film": {"formula": "AuSn", "space_group": "P6_3/mmc", "lattice_lengths_A": [4.334, 4.334, 5.586], "face": "(10-11)", "cells_in_the_ending": 1, "outer_planes_before_relaxing": "AuSn, Sn at 0.5 Å, Au at 1.8 Å", "on_the_relaxed_bare_face": "each element's outermost atom lies at a depth of 0.0 Å for Sn and 0.2 Å for Au", "note": "The lattice lengths are the unstrained crystal's, and the bare levels the strained film's.", "bare_work_function_eV": 4.41}, "fit": "4 cells of AuSn(10-11) on 5 of InP(110), with [11-2-3] along [1-1-2], in 122.5 Å² and 174 atoms; the film is strained by +4.4% and +0.6% in the plane and −2.9% along its normal", "values": {"electron_barrier_eV": 0.46, "hole_barrier_eV": 0.92, "work_of_separation_J_per_m2": 0.93, "shortest_distance_across_A": 2.56, "interface_dipole_eV": -0.28}, "standard_errors": {"work_of_separation_J_per_m2": 0.01, "electron_barrier_eV": 0.02, "hole_barrier_eV": 0.02, "interface_dipole_eV": 0.13, "shortest_distance_across_A": 0.08}, "definitions": {"electron_barrier_eV": "The substrate's conduction edge less the Fermi level.", "hole_barrier_eV": "The Fermi level less the substrate's valence edge.", "work_of_separation_J_per_m2": "The energy to part the interface into two relaxed slabs, with the film still strained.", "shortest_distance_across_A": "The shortest distance between an atom of the substrate and one of the film.", "interface_dipole_eV": "How far joining raises the film's levels against the substrate's, from where a common vacuum level puts them.", "standard_errors": "Rough allowances for tied endings, a field in a slab, charge in r²SCAN's bands or a semimetal's gap on the k-mesh. They aren't statistical, and leave out the method's own error."}, "search": ["the learned potential PET-MAD, with D3's dispersion, relaxed 32 placings of 2 pairs of endings, and has a work of separation of 1.05 J/m² for this one", "InP ends, before relaxing and in one cell of its face, in InP, InP at 2.1 Å", "AuSn ends, before relaxing and in one cell of its face, in AuSn, Sn at 0.5 Å, Au at 1.8 Å"], "other_endings": ["in the same DFT with AuSn ending in Au, AuSn at 1.4 Å, Sn at 1.8 Å, which ranks 0.02 J/m² behind: electron barrier 0.43 eV, hole barrier 0.95 eV, dipole −0.03 eV and work of separation 0.90 J/m², with a bare work function of 4.63 eV for AuSn and Au–P nearest across (its joined cell's furthest atom, of Au, moved 1.15 Å)", "another pair of endings ties with the first, in this ranking or in the potential's alone, so its values could have come first"], "bonding": "shortest distance across 2.56 Å (Au–P, the film's atom first); contacts within 1.17 times their covalent radii and 0.7 Å of both atoms' shortest: Au–P 0.8 per nm² at 2.56 Å, Sn–P 3.3 per nm² at 2.57–2.69 Å, Au–In 2.4 per nm² at 2.70–2.83 Å, Sn–In 2.4 per nm² at 2.90–3.11 Å", "structure": {"cell_A": [[4.162, 5.886, 0.0], [-12.486, 11.772, 0.0], [0.0, 0.0, 48.0]], "symbols": "In P In P In P In P In P In P In P In P In P In P In P In P In P In P In P In P In P In P In P In P In P In P In P In P In P In P In P In P In P In P In P In P In P In P In P In P In P In P In P In P In P In P In P In P In P In P In P In P In P In P In P In P In P In P In P Au Sn Au Sn Au Sn Au Sn Au Sn Au Sn Au Sn Au Sn Au Sn Au Sn Au Sn Au Sn Au Sn Au Sn Au Sn Au Sn Au Sn Au Sn Au Sn Au Sn Au Sn Au Sn Au Sn Au Sn Au Sn Au Sn Au Sn Au Sn Au Sn Au Sn Au Sn Au Sn", "substrate_atoms": 110, "positions_from_the_learned_potential_A": [[-8.33, 11.35, 7.95], [-10.41, 10.12, 7.29], [-6.24, 14.7, 9.51], [-8.32, 13.24, 9.61], [-8.32, 11.75, 11.7], [-10.4, 10.27, 11.64], [-6.24, 14.72, 13.75], [-8.32, 13.24, 13.75], [-8.32, 11.77, 15.83], [-10.41, 10.3, 15.83], [-6.24, 14.72, 17.91], [-8.32, 13.24, 17.91], [-8.32, 11.77, 19.99], [-10.41, 10.3, 19.99], [-6.24, 14.72, 22.07], [-8.32, 13.24, 22.07], [-8.34, 11.74, 24.13], [-10.44, 10.3, 24.13], [-6.34, 14.66, 26.16], [-8.35, 13.13, 26.26], [-8.31, 11.49, 28.24], [-10.51, 10.2, 28.25], [-4.16, 5.47, 7.95], [-2.08, 10.12, 7.29], [-2.08, 8.82, 9.51], [-4.16, 7.35, 9.61], [-4.16, 5.87, 11.7], [-2.08, 10.27, 11.64], [-2.08, 8.83, 13.75], [-4.16, 7.36, 13.75], [-4.16, 5.89, 15.83], [-2.08, 10.3, 15.83], [-2.08, 8.83, 17.91], [-4.16, 7.36, 17.91], [-4.16, 5.89, 19.99], [-2.08, 10.3, 19.99], [-2.08, 8.83, 22.07], [-4.16, 7.36, 22.07], [-4.12, 5.9, 24.15], [-2.04, 10.32, 24.17], [-2.03, 8.95, 26.33], [-4.06, 7.42, 26.2], [-4.08, 6.08, 28.35], [-2.12, 10.68, 28.29], [-4.16, 11.35, 7.95], [-6.24, 10.12, 7.29], [-6.24, 8.82, 9.51], [-4.16, 13.24, 9.61], [-4.16, 11.75, 11.7], [-6.24, 10.27, 11.64], [-6.24, 8.83, 13.75], [-4.16, 13.24, 13.75], [-4.16, 11.77, 15.83], [-6.24, 10.3, 15.83], [-6.24, 8.83, 17.91], [-4.16, 13.24, 17.91], [-4.16, 11.77, 19.99], [-6.24, 10.3, 19.99], [-6.24, 8.83, 22.07], [-4.16, 13.24, 22.07], [-4.15, 11.74, 24.11], [-6.24, 10.29, 24.14], [-6.19, 8.77, 26.18], [-4.19, 13.31, 26.11], [-4.39, 11.93, 28.2], [-6.14, 10.06, 28.33], [-8.33, 17.24, 7.95], [2.08, 4.23, 7.29], [-10.4, 14.7, 9.51], [0.0, 1.47, 9.61], [-8.32, 17.64, 11.7], [2.08, 4.38, 11.64], [2.08, 2.94, 13.75], [0.0, 1.47, 13.75], [0.0, 0.0, 15.83], [2.08, 4.41, 15.83], [2.08, 2.94, 17.91], [0.0, 1.47, 17.91], [0.0, 0.0, 19.99], [2.08, 4.41, 19.99], [2.08, 2.94, 22.07], [0.0, 1.47, 22.07], [4.12, 5.86, 24.11], [2.05, 4.4, 24.16], [-10.42, 14.63, 26.2], [-0.05, 1.46, 26.17], [4.08, 5.84, 28.18], [2.03, 4.27, 28.29], [-0.0, 5.47, 7.95], [-2.08, 4.23, 7.29], [-2.08, 2.93, 9.51], [0.0, 7.35, 9.61], [0.0, 5.87, 11.7], [-2.08, 4.38, 11.64], [-2.08, 2.94, 13.75], [0.0, 7.36, 13.75], [0.0, 5.89, 15.83], [-2.08, 4.41, 15.83], [-2.08, 2.94, 17.91], [0.0, 7.36, 17.91], [0.0, 5.89, 19.99], [-2.08, 4.41, 19.99], [-2.08, 2.94, 22.07], [0.0, 7.36, 22.07], [-0.01, 5.92, 24.19], [-2.07, 4.41, 24.16], [-2.09, 2.95, 26.25], [-0.01, 7.38, 26.33], [-0.05, 5.92, 28.44], [-2.11, 4.41, 28.33], [-7.59, 14.55, 40.71], [-11.1, 11.12, 40.04], [-8.47, 12.0, 39.81], [-9.98, 14.4, 39.49], [-9.16, 9.77, 38.18], [-8.43, 12.27, 36.93], [-9.94, 14.76, 36.77], [-7.26, 15.82, 36.54], [-10.68, 12.47, 35.24], [-9.91, 15.04, 33.93], [-7.25, 16.11, 33.81], [-8.7, 11.27, 33.57], [-7.94, 14.34, 31.88], [-10.93, 10.7, 30.85], [-8.41, 11.84, 30.91], [-10.3, 14.37, 30.36], [0.73, 4.25, 40.71], [1.39, 6.71, 40.04], [-0.15, 1.7, 39.81], [-1.66, 4.1, 39.49], [3.32, 5.36, 38.18], [-0.11, 1.97, 36.93], [-1.61, 4.46, 36.77], [1.06, 5.52, 36.54], [1.81, 8.05, 35.24], [-1.64, 4.71, 33.96], [1.08, 5.76, 33.79], [-0.4, 1.02, 33.52], [0.23, 3.53, 32.21], [1.52, 5.86, 31.08], [-0.17, 1.13, 30.63], [-2.17, 3.24, 30.63], [-3.43, 5.72, 40.71], [-2.77, 8.18, 40.04], [-0.15, 9.05, 39.81], [-5.82, 5.57, 39.49], [-0.84, 6.83, 38.18], [-0.11, 9.33, 36.93], [-5.78, 5.93, 36.77], [-3.1, 7.0, 36.54], [-2.35, 9.52, 35.24], [-5.8, 6.14, 33.96], [-3.14, 7.15, 33.71], [-0.46, 8.21, 33.55], [-3.96, 4.71, 32.2], [-3.25, 7.17, 30.89], [-0.53, 7.68, 30.61], [-2.22, 10.09, 30.77], [-7.59, 7.19, 40.71], [-6.94, 9.65, 40.04], [-4.31, 10.52, 39.81], [-5.82, 12.93, 39.49], [-5.0, 8.3, 38.18], [-4.27, 10.8, 36.93], [-5.78, 13.29, 36.77], [-7.26, 8.47, 36.54], [-6.52, 11.0, 35.24], [-5.84, 13.54, 33.88], [-7.38, 8.61, 33.77], [-4.75, 9.47, 33.32], [-3.89, 11.91, 32.3], [-7.75, 9.12, 31.07], [-5.1, 9.18, 30.43], [-5.76, 12.98, 30.57]], "relaxed_positions_A": [[-8.33, 11.35, 7.95], [-10.41, 10.12, 7.29], [-6.24, 14.7, 9.51], [-8.32, 13.24, 9.61], [-8.32, 11.75, 11.7], [-10.4, 10.27, 11.64], [-6.24, 14.72, 13.75], [-8.32, 13.24, 13.75], [-8.32, 11.77, 15.83], [-10.41, 10.3, 15.83], [-6.24, 14.72, 17.91], [-8.32, 13.24, 17.91], [-8.32, 11.77, 19.99], [-10.41, 10.3, 19.99], [-6.24, 14.72, 22.07], [-8.32, 13.24, 22.07], [-8.34, 11.74, 24.14], [-10.45, 10.3, 24.14], [-6.34, 14.66, 26.17], [-8.36, 13.13, 26.26], [-8.3, 11.52, 28.26], [-10.53, 10.25, 28.22], [-4.16, 5.47, 7.95], [-2.08, 10.12, 7.29], [-2.08, 8.82, 9.51], [-4.16, 7.35, 9.61], [-4.16, 5.87, 11.7], [-2.08, 10.27, 11.64], [-2.08, 8.83, 13.75], [-4.16, 7.36, 13.75], [-4.16, 5.89, 15.83], [-2.08, 10.3, 15.83], [-2.08, 8.83, 17.91], [-4.16, 7.36, 17.91], [-4.16, 5.89, 19.99], [-2.08, 10.3, 19.99], [-2.08, 8.83, 22.07], [-4.16, 7.36, 22.07], [-4.13, 5.9, 24.15], [-2.06, 10.32, 24.17], [-2.05, 8.96, 26.34], [-4.06, 7.42, 26.19], [-4.09, 6.07, 28.33], [-2.12, 10.68, 28.3], [-4.16, 11.35, 7.95], [-6.24, 10.12, 7.29], [-6.24, 8.82, 9.51], [-4.16, 13.24, 9.61], [-4.16, 11.75, 11.7], [-6.24, 10.27, 11.64], [-6.24, 8.83, 13.75], [-4.16, 13.24, 13.75], [-4.16, 11.77, 15.83], [-6.24, 10.3, 15.83], [-6.24, 8.83, 17.91], [-4.16, 13.24, 17.91], [-4.16, 11.77, 19.99], [-6.24, 10.3, 19.99], [-6.24, 8.83, 22.07], [-4.16, 13.24, 22.07], [-4.17, 11.74, 24.12], [-6.25, 10.29, 24.15], [-6.2, 8.76, 26.2], [-4.2, 13.3, 26.12], [-4.4, 11.91, 28.21], [-6.14, 10.05, 28.35], [-8.33, 17.24, 7.95], [2.08, 4.23, 7.29], [-10.4, 14.7, 9.51], [0.0, 1.47, 9.61], [-8.32, 17.64, 11.7], [2.08, 4.38, 11.64], [2.08, 2.94, 13.75], [0.0, 1.47, 13.75], [0.0, 0.0, 15.83], [2.08, 4.41, 15.83], [2.08, 2.94, 17.91], [0.0, 1.47, 17.91], [0.0, 0.0, 19.99], [2.08, 4.41, 19.99], [2.08, 2.94, 22.07], [0.0, 1.47, 22.07], [4.12, 5.86, 24.11], [2.05, 4.41, 24.16], [-10.42, 14.65, 26.2], [-0.06, 1.49, 26.14], [4.07, 5.88, 28.16], [2.03, 4.3, 28.3], [-0.0, 5.47, 7.95], [-2.08, 4.23, 7.29], [-2.08, 2.93, 9.51], [0.0, 7.35, 9.61], [0.0, 5.87, 11.7], [-2.08, 4.38, 11.64], [-2.08, 2.94, 13.75], [0.0, 7.36, 13.75], [0.0, 5.89, 15.83], [-2.08, 4.41, 15.83], [-2.08, 2.94, 17.91], [0.0, 7.36, 17.91], [0.0, 5.89, 19.99], [-2.08, 4.41, 19.99], [-2.08, 2.94, 22.07], [0.0, 7.36, 22.07], [-0.02, 5.92, 24.2], [-2.08, 4.41, 24.16], [-2.11, 2.96, 26.25], [-0.03, 7.39, 26.33], [-0.07, 5.92, 28.45], [-2.11, 4.4, 28.35], [-7.62, 14.55, 40.79], [-11.12, 11.12, 40.11], [-8.5, 11.99, 39.89], [-10.01, 14.4, 39.57], [-9.19, 9.77, 38.26], [-8.46, 12.27, 37.01], [-9.96, 14.76, 36.84], [-7.29, 15.82, 36.61], [-10.7, 12.47, 35.31], [-9.92, 14.99, 33.95], [-7.22, 16.07, 33.87], [-8.72, 11.26, 33.62], [-7.93, 14.31, 31.92], [-10.9, 10.65, 30.83], [-8.4, 11.83, 30.95], [-10.25, 14.32, 30.33], [0.71, 4.25, 40.79], [1.36, 6.71, 40.11], [-0.17, 1.69, 39.89], [-1.68, 4.1, 39.57], [3.3, 5.36, 38.26], [-0.13, 1.97, 37.01], [-1.64, 4.46, 36.84], [1.04, 5.52, 36.61], [1.78, 8.05, 35.31], [-1.65, 4.69, 33.99], [1.09, 5.74, 33.81], [-0.4, 0.97, 33.59], [0.24, 3.46, 32.26], [1.57, 5.8, 31.09], [-0.15, 1.13, 30.63], [-2.15, 3.24, 30.65], [-3.46, 5.72, 40.79], [-2.8, 8.18, 40.11], [-0.17, 9.05, 39.89], [-5.84, 5.57, 39.57], [-0.86, 6.83, 38.26], [-0.13, 9.33, 37.01], [-5.8, 5.93, 36.84], [-3.13, 6.99, 36.61], [-2.38, 9.52, 35.31], [-5.8, 6.16, 34.02], [-3.1, 7.18, 33.72], [-0.44, 8.23, 33.58], [-3.94, 4.75, 32.25], [-3.22, 7.18, 30.86], [-0.49, 7.66, 30.63], [-2.21, 10.09, 30.79], [-7.62, 7.19, 40.79], [-6.96, 9.65, 40.11], [-4.34, 10.52, 39.89], [-5.84, 12.92, 39.57], [-5.03, 8.3, 38.26], [-4.29, 10.8, 37.01], [-5.8, 13.29, 36.84], [-7.29, 8.47, 36.61], [-6.54, 11.0, 35.31], [-5.84, 13.5, 33.94], [-7.39, 8.65, 33.8], [-4.72, 9.49, 33.36], [-3.9, 11.95, 32.37], [-7.71, 9.11, 31.1], [-5.07, 9.21, 30.52], [-5.73, 13.03, 30.56]], "largest_force_eV_per_A": 0.023}, "run_times": ["structure search with the learned potential PET-MAD and D3 (174 atoms): 383 s on 16 vCPUs (AMD EPYC).", "r²SCAN+rVV10 potentials and edges of a bulk crystal in our DFT code (2 atoms): 13 s on 16 vCPUs (Intel Xeon).", "HSE06 band edges of a bulk crystal in our DFT code (2 atoms): 19 s on 16 vCPUs (Intel Xeon).", "r²SCAN+rVV10 relaxation of a slab in our DFT code, 5 runs (64 to 174 atoms): 186 to 1,283 s each on 16 vCPUs (Intel Xeon).", "r²SCAN+rVV10 single point of a slab in our DFT code, 2 runs (174 atoms): 230 to 407 s each on 60 vCPUs (AMD EPYC, Intel Xeon).", "r²SCAN+rVV10 single point of a slab in our DFT code, 3 runs (64 to 110 atoms): 132 to 174 s each on 16 vCPUs (Intel Xeon)."]}